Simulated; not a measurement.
{"property": "segregation of a dopant, solute or vacancy to a planar fault", "host": "GaN", "host_structure": "wurtzite", "fault": "I2 stacking fault on (0 0 0 1)", "guest": "Sc on a site of Ga, neutral", "series": ["Guests on sites of Ga at the I2 stacking fault on (0 0 0 1) in wurtzite GaN"], "definition": "A segregation energy is that of the cell with the guest at a site, less that with it at the reference, 12.6 Å from the fault's middle. A negative one means that the fault binds the guest. The record is for this charge alone, which needn't be the stable one.", "method": "r²SCAN, with plane waves and PAW, in a fixed periodic cell of 240 sites, in which the faults lie 26 Å apart and the guest 11.0 Å from its images. The learned potential PET-MAD, which knows no charge, relaxed 24 starts, with the guest or its neighbours pushed off each site. r²SCAN relaxed every atom, from each ideal site, shaken and without symmetry. The plane waves faded out smoothly about a cutoff of 510 eV, with Gaussian smearing of 0.01 eV, and energies are taken to zero width. The k-mesh was 2×2×1, shifted off Γ. The DFT code's search for lower electronic states ran on each final structure, and included magnetic ones. HSE06 and PBEsol repeated the main sites as single points on r²SCAN's structures, at 480 and 480 eV. The structures were scaled by 1.000 for PBEsol, which brings the pure host to that functional's own volume. There is no spin–orbit coupling, and no vibration or temperature. Neighbours are listed out to 2.37 Å, or to 1.22 times the nearest one's distance if that is more.", "known_errors": "No segregation energy has been checked against a measurement. Wider or longer cells moved ten guests' energies by 0.003 eV (3%) on average, and at most by 0.019. A search with about three times the starts, and harder shakes, changed one of 32 cases drawn at random by over 0.01 eV: an interstitial H, by 0.08. None of those guests had a lone pair.", "segregation_energy_on_the_site_nearest_the_fault's_middle_eV": {"r2SCAN": 0.102, "HSE06": 0.095, "PBEsol": 0.096}, "agreement": "The methods agree on the sign. They span 0.007, or 7% of their mean size.", "lowest_site_near_the_fault": {"height_ang": -4.87, "segregation_energy_eV": {"r2SCAN": 0.007, "HSE06": 0.008, "PBEsol": 0.008}}, "sites": [{"height_ang": 0.32, "segregation_energy_eV": {"r2SCAN": 0.102, "HSE06": 0.095, "PBEsol": 0.096}, "r2SCAN": {"without_the_guest": {"stacking": "cubic", "neighbours_ang": "3 N at 1.947, 1 N at 1.954", "bader_charge_e": 1.66}, "neighbours_ang": "3 N at 2.054, 1 N at 2.064", "move_off_the_site_ang": 0.0, "bader_charge_e": 1.89, "gap_on_a_mesh_that_misses_the_band_edges_eV": 3.02}}, {"height_ang": -2.28, "segregation_energy_eV": {"r2SCAN": 0.018, "HSE06": 0.016, "PBEsol": 0.022}, "r2SCAN": {"without_the_guest": {"stacking": "cubic", "neighbours_ang": "3 N at 1.946, 1 N at 1.954", "bader_charge_e": 1.66}, "neighbours_ang": "3 N at 2.054, 1 N at 2.077", "move_off_the_site_ang": 0.04, "bader_charge_e": 1.9, "gap_on_a_mesh_that_misses_the_band_edges_eV": 3.02}}, {"height_ang": 2.92, "segregation_energy_eV": {"r2SCAN": 0.094}, "r2SCAN": {"without_the_guest": {"stacking": "hexagonal", "neighbours_ang": "3 N at 1.947, 1 N at 1.952", "bader_charge_e": 1.66}, "neighbours_ang": "4 N at 2.056", "move_off_the_site_ang": 0.0, "bader_charge_e": 1.89, "gap_on_a_mesh_that_misses_the_band_edges_eV": 3.02}}, {"height_ang": -4.87, "segregation_energy_eV": {"r2SCAN": 0.007, "HSE06": 0.008, "PBEsol": 0.008}, "r2SCAN": {"without_the_guest": {"stacking": "hexagonal", "neighbours_ang": "3 N at 1.947, 1 N at 1.952", "bader_charge_e": 1.67}, "neighbours_ang": "3 N at 2.055, 1 N at 2.070", "move_off_the_site_ang": 0.04, "bader_charge_e": 1.9, "gap_on_a_mesh_that_misses_the_band_edges_eV": 3.03}}, {"height_ang": 10.69, "segregation_energy_eV": {"r2SCAN": 0.0}, "r2SCAN": {"without_the_guest": {"stacking": "hexagonal", "neighbours_ang": "3 N at 1.946, 1 N at 1.952", "bader_charge_e": 1.67}, "neighbours_ang": "3 N at 2.055, 1 N at 2.070", "move_off_the_site_ang": 0.04, "bader_charge_e": 1.9, "gap_on_a_mesh_that_misses_the_band_edges_eV": 3.01}}, {"height_ang": -12.64, "role": "the reference", "stands_at_eV": 0.0, "r2SCAN": {"without_the_guest": {"stacking": "hexagonal", "neighbours_ang": "3 N at 1.946, 1 N at 1.952", "bader_charge_e": 1.67}, "neighbours_ang": "3 N at 2.055, 1 N at 2.070", "move_off_the_site_ang": 0.04, "bader_charge_e": 1.9, "gap_on_a_mesh_that_misses_the_band_edges_eV": 3.01}}], "change_in_the_fault's_energy_for_each_percent_of_those_sites_mJ_per_m2": {"about": "It's an estimate for dilute guests spread at random, with no segregation. One part sums the energies on the 4 atomic planes of Ga nearest the fault, and is uncertain by about 0.4, from the reference alone. The other is from the fault's own stress, as each per cent changes the lattice by +0.083%, taken as alike along all axes.", "r2SCAN": 4.4, "its_parts": {"from_the_sites": 4.0, "from_the_lattice": 0.3}}, "relaxation_volume_at_the_reference_from_the_cell's_pressure_r2SCAN_ang3": 5.7, "clean_fault_r2SCAN": {"energy_mJ_per_m2": 52.3, "expansion_along_the_normal_ang": 0.009, "volume_for_each_site_ang3": 11.38}, "perfect_crystal_r2SCAN": {"space_group": "P6_3mc (186)", "unstrained_cell_to_which_the_indices_refer": {"a_ang": 3.184, "b_ang": 3.184, "c_ang": 5.184, "alpha": 90.0, "beta": 90.0, "gamma": 120.0}, "bulk_modulus_at_fixed_shape_and_sites_GPa": 197, "unstrained_gap_eV": 2.37}, "structures_r2SCAN": {"about": "The atoms are those nearest the guest, in Å from it, with z along the fault's normal.", "cell_ang": [[9.551, -5.514, 0.0], [0.0, 11.029, 0.0], [-1.592, -0.919, 25.93]], "at_a_height_of_0.32_ang": ["Sc 0.000 0.000 0.000", "N -1.678 -0.969 -0.680", "N 0.000 1.938 -0.680", "N 1.678 -0.969 -0.680", "N 0.000 0.000 2.064", "Ga 1.600 2.785 -0.005", "Ga 3.212 -0.007 -0.005", "Ga -1.612 -2.779 -0.005", "Ga 1.612 -2.779 -0.005", "Ga -3.212 -0.007 -0.005", "Ga -1.600 2.785 -0.005", "Ga 1.604 0.926 2.627", "Ga 0.000 -1.852 2.627", "Ga -1.604 0.926 2.627", "Ga -1.612 -0.931 -2.621", "Ga 0.000 1.862 -2.621", "Ga 1.612 -0.931 -2.621"], "at_the_reference": ["Sc 0.000 0.000 0.000", "N -1.692 -0.977 -0.637", "N 1.692 -0.977 -0.637", "N 0.000 1.954 -0.637", "N 0.000 0.000 2.070", "N 0.000 0.000 -3.161", "Ga -1.620 -0.936 -2.572", "Ga 1.620 -0.936 -2.572", "Ga 0.000 1.871 -2.572", "Ga 1.601 2.790 0.038", "Ga 3.217 -0.008 0.038", "Ga -1.616 -2.781 0.038", "Ga 1.616 -2.781 0.038", "Ga -3.217 -0.008 0.038", "Ga -1.601 2.790 0.038", "Ga -1.600 -0.924 2.654", "Ga 1.600 -0.924 2.654", "Ga 0.000 1.848 2.654"]}, "run_times": ["r²SCAN relaxation of the perfect crystal, in the DFT code (4 atoms): 12 s on 8 vCPUs (AMD EPYC).", "r²SCAN relaxation of a fault, with single points of it and of the perfect crystal, in the DFT code (20 atoms): 42 s on 16 vCPUs (AMD EPYC).", "a search of a guest's sites and forms on the learned potential PET-MAD (240 atoms): 154 s on 16 vCPUs (AMD EPYC).", "r²SCAN runs of the wide cell without a guest, in the DFT code, 2 runs (240 atoms): 31 to 125 s each on 16 vCPUs (AMD EPYC, Intel Xeon).", "r²SCAN relaxation and single point of a guest at one site, in the DFT code, 6 runs (240 atoms): 534 to 1,557 s each on 16 vCPUs (Intel Xeon).", "HSE06 single points on r²SCAN's structures, in the DFT code (240 atoms): 5,505 s on 32 vCPUs (AMD EPYC 9755).", "PBEsol search for the perfect crystal's volume, in the DFT code (4 atoms): 4 s on 8 vCPUs (AMD EPYC).", "PBEsol single points on r²SCAN's structures, in the DFT code, 4 runs (240 atoms): 153 to 392 s each on 16 vCPUs (AMD EPYC, AMD EPYC 9755, Intel Xeon 6975P-C)."]}